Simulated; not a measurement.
{"title": "Ordered monolayers of R–OH (R = octyl) on bare Co(0001)", "method": "Plane-wave PAW DFT in VASP 6.6.1, at 0 K with no vibrations. rev-vdW-DF2 relaxed the structures, and r²SCAN+rVV10, optB88-vdW and BEEF-vdW are single points on those. The three vdW-DFs use VASP's recommended PAW datasets at 500 eV, and r²SCAN+rVV10 harder ones at 600 eV. The single points have real-space projectors, a dipole correction and on a metal a finer mesh of k-points than the relaxations. Smearing is Gaussian, of 0.15 eV on a metal and otherwise 0.03, and energies are extrapolated to none. At each density, rigid molecules with extended chains were packed from random starts, the learned potential PET-MAD-S with D3 relaxed and varied the best of those, and DFT relaxed the lowest few. The free molecule is the lowest of up to four conformers, with its chain extended. The face is a ferromagnet, with collinear spins.", "known_errors": "This kind of calculation missed our marks against measured monolayers, each of which was compared at its measured density, or else at the one with the lowest energy per molecule. For 33 layers the change of work function was off by 0.5 to 0.6 eV (69 to 87%, by the functional), mostly too negative, which is about as poor as guessing one value. Only 8 of those were measured from a clean face, and there rev-vdW-DF2 was off by 0.4 eV (56%). The tilts of 22 were off by 23° (109%), mostly too large. The thicknesses of 13 were off by 18%, and the densities of 18 by 19%, both mostly too small. The energies are unchecked. A second, harder search of 55 random layers found a packing over 0.1 eV lower for 3 of them, by up to 0.3 eV (16%). It moved their changes of work function, which depend strongly on the packing, by about 0.14 eV (12%) on average, and by up to 1.6 eV. Finer k-points moved 16 layers' energies by at most 0.02 eV (0.3% on average). The layer is a perfect crystal with at most three molecules in its cell, on a flat face. So small a cell can space the heads unevenly, which overstates a layer's crowding. A real layer has disordered chains, domains and pinholes, and may rebuild the face, as thiolates do on Cu, Ag and Au by binding adatoms. The search started from the stated form of the head, with acidic protons free to move, so another form may be lower. No barrier to forming the layer, or to its falling apart, was calculated. The energies leave out the entropy that a gas loses on binding, and any solvent, so they don't by themselves say which density forms. ", "face": {"name": "bare Co(0001)", "made": "The slab was cut from the bulk crystal, with 4 atomic layers. The lowest 2 are held at the bulk's places. It keeps the lattice constants of r²SCAN+rVV10, and was relaxed again in each layer's own cell."}, "molecule": {"formula": "C₈H₁₈O", "smiles": "OCCCCCCCC", "R": "octyl"}, "equation": "R–OH → RO* + ½ H₂", "notation": "* marks what is on the face, and a negative energy is downhill from the clean face and the gas. A tilt is from the face's normal, and the thickness runs from the clean face's highest atom to each molecule's highest, both other than H, and is averaged over the cell's molecules. The change of work function is that of the vacuum level over the face, against that under the slab. The change of moment is the whole cell's spin less the clean slab's, and is uncertain by about 0.2 μB, a third of a thiolate's.", "layers": [{"molecules_per_nm²": 5.44, "area_per_molecule_Å²": 18.4, "molecules_in_the_cell": 2, "k_points": "5×10, and 4×7 in r²SCAN+rVV10", "energy_of_the_equation_per_molecule_eV": {"rev-vdW-DF2": -1.22, "r²SCAN+rVV10": -1.31, "optB88-vdW": -1.54, "BEEF-vdW": -0.71}, "energy_per_area_in_rev-vdW-DF2_eV_per_nm²": -6.6, "change_of_work_function_eV": {"rev-vdW-DF2": -2.08, "r²SCAN+rVV10": -2.15, "optB88-vdW": -2.03, "BEEF-vdW": -1.9}, "change_of_moment_per_molecule_μB": {"rev-vdW-DF2": 0.0, "r²SCAN+rVV10": 0.3, "optB88-vdW": -0.1, "BEEF-vdW": 0.0}, "work_function_of_the_clean_slab_eV": {"rev-vdW-DF2": 5.23, "r²SCAN+rVV10": 5.13, "optB88-vdW": 5.23, "BEEF-vdW": 5.14}, "tilt_of_each_tail_degrees": [25, 20], "thickness_Å": 10.9, "gauche_bonds_within_the_cell's_tails": 0, "each_molecule's_bonds_to_the_face_Å": ["O–Co 1.99, O–Co 2.02, O–Co 2.02", "O–Co 1.98, O–Co 2.00, O–Co 2.07"], "packings_relaxed_with_the_potential": 80, "DFT's_other_packings_above_it_eV_per_molecule": [0.02, 0.14]}, {"molecules_per_nm²": 4.76, "area_per_molecule_Å²": 21.0, "molecules_in_the_cell": 1, "k_points": "8×10, and 6×7 in r²SCAN+rVV10", "energy_of_the_equation_per_molecule_eV": {"rev-vdW-DF2": -1.35, "r²SCAN+rVV10": -1.42, "optB88-vdW": -1.66, "BEEF-vdW": -0.85}, "energy_per_area_in_rev-vdW-DF2_eV_per_nm²": -6.4, "change_of_work_function_eV": {"rev-vdW-DF2": -2.07, "r²SCAN+rVV10": -2.12, "optB88-vdW": -2.03, "BEEF-vdW": -1.91}, "change_of_moment_per_molecule_μB": {"rev-vdW-DF2": 0.0, "r²SCAN+rVV10": 0.4, "optB88-vdW": -0.1, "BEEF-vdW": 0.0}, "work_function_of_the_clean_slab_eV": {"rev-vdW-DF2": 5.23, "r²SCAN+rVV10": 5.11, "optB88-vdW": 5.23, "BEEF-vdW": 5.14}, "tilt_of_each_tail_degrees": [36], "thickness_Å": 9.8, "gauche_bonds_within_the_cell's_tails": 0, "each_molecule's_bonds_to_the_face_Å": ["O–Co 1.99, O–Co 1.99, O–Co 2.00"], "packings_relaxed_with_the_potential": 56, "DFT's_other_packings_above_it_eV_per_molecule": [0.03, 0.04]}, {"molecules_per_nm²": 3.81, "area_per_molecule_Å²": 26.3, "molecules_in_the_cell": 1, "k_points": "7×10, and 5×7 in r²SCAN+rVV10", "energy_of_the_equation_per_molecule_eV": {"rev-vdW-DF2": -1.45, "r²SCAN+rVV10": -1.63, "optB88-vdW": -1.73, "BEEF-vdW": -1.06}, "energy_per_area_in_rev-vdW-DF2_eV_per_nm²": -5.5, "change_of_work_function_eV": {"rev-vdW-DF2": -1.85, "r²SCAN+rVV10": -1.86, "optB88-vdW": -1.8, "BEEF-vdW": -1.69}, "change_of_moment_per_molecule_μB": {"rev-vdW-DF2": 0.1, "r²SCAN+rVV10": 0.4, "optB88-vdW": 0.1, "BEEF-vdW": 0.1}, "work_function_of_the_clean_slab_eV": {"rev-vdW-DF2": 5.22, "r²SCAN+rVV10": 5.11, "optB88-vdW": 5.23, "BEEF-vdW": 5.14}, "tilt_of_each_tail_degrees": [46], "thickness_Å": 8.7, "gauche_bonds_within_the_cell's_tails": 0, "each_molecule's_bonds_to_the_face_Å": ["O–Co 1.99, O–Co 1.99, O–Co 2.01"], "packings_relaxed_with_the_potential": 54, "DFT's_other_packings_above_it_eV_per_molecule": [0.05, 0.17]}], "between_the_densities": {"molecules_per_nm²_with_the_lowest_energy_per_molecule": {"rev-vdW-DF2": 3.81, "r²SCAN+rVV10": 3.81, "optB88-vdW": 3.81, "BEEF-vdW": 3.81}, "one_density_is_within_0.05_eV_of_the_lowest_in_every_method": true, "energy_of_each_added_molecule_eV": {"from 3.81 to 4.76 per nm²": {"rev-vdW-DF2": -1.0, "r²SCAN+rVV10": -0.6, "optB88-vdW": -1.4, "BEEF-vdW": 0.0}, "from 4.76 to 5.44 per nm²": {"rev-vdW-DF2": -0.3, "r²SCAN+rVV10": -0.5, "optB88-vdW": -0.7, "BEEF-vdW": 0.3}}, "note": "An added molecule's energy is a small difference between two layers, which magnifies their errors several times."}, "structure_of_one_layer": {"molecules_per_nm²": 4.76, "cell_Å": [[-4.927, 0.0, 0.0], [0.0, -4.267, 0.0], [0.0, 0.0, 36.0]], "atoms_Å": ["Co -3.69 -0.71 1.00 held", "Co -2.46 -1.42 3.00 held", "Co -3.69 -0.71 5.05", "Co -2.44 -1.41 7.03", "Co -1.23 -0.71 1.00 held", "Co 0.00 -1.42 3.00 held", "Co -1.23 -0.73 5.01", "Co -0.02 -1.42 7.02", "Co -2.46 -2.84 1.00 held", "Co -1.23 -3.56 3.00 held", "Co -2.47 -2.84 5.03", "Co -1.23 -3.60 6.91", "Co 0.00 -2.84 1.00 held", "Co -3.69 -3.56 3.00 held", "Co 0.00 -2.84 5.03", "Co -3.69 -3.54 6.98", "O -3.71 -2.14 8.40", "C -3.79 -2.33 9.81", "C -2.46 -2.78 10.40", "C -2.61 -3.22 11.86", "C -1.30 -3.63 12.52", "C -1.50 -4.15 13.94", "C -0.20 -4.54 14.65", "C -0.43 -5.09 16.06", "C 0.86 -5.48 16.77", "H -4.12 -1.37 10.27", "H -4.57 -3.09 10.00", "H -1.73 -1.95 10.31", "H -2.08 -3.62 9.78", "H -3.32 -4.06 11.91", "H -3.08 -2.40 12.45", "H -0.81 -4.41 11.90", "H -0.61 -2.77 12.53", "H -2.02 -3.38 14.54", "H -2.18 -5.03 13.92", "H 0.33 -5.31 14.04", "H 0.47 -3.67 14.69", "H -0.96 -4.33 16.66", "H -1.10 -5.96 16.00", "H 1.41 -6.25 16.19", "H 1.53 -4.62 16.89", "H 0.67 -5.90 17.77"]}, "run_times": ["rev-vdW-DF2 relaxation of a molecule in VASP, with the learned potential PET-MAD-S choosing the steps, 2 runs (27 atoms): 233 to 370 s each on 32 vCPUs (AMD EPYC).", "single points of a molecule in VASP, in rev-vdW-DF2, optB88-vdW, BEEF-vdW (27 atoms): 374 s on 32 vCPUs (AMD EPYC).", "single points of a molecule in VASP, in r²SCAN+rVV10 (27 atoms): 314 s on 32 vCPUs (Intel Xeon).", "rev-vdW-DF2 relaxation of a molecule in VASP, with the learned potential PET-MAD-S choosing the steps (2 atoms): 160 s on 8 vCPUs (AMD EPYC).", "single points of a molecule in VASP, in rev-vdW-DF2, optB88-vdW, BEEF-vdW (2 atoms): 206 s on 8 vCPUs (AMD EPYC).", "single points of a molecule in VASP, in r²SCAN+rVV10 (2 atoms): 183 s on 8 vCPUs (AMD EPYC).", "search over packings with the learned potential PET-MAD-S and D3 (80 atoms): 525 s on 32 vCPUs (AMD EPYC).", "rev-vdW-DF2 relaxation in VASP, with the learned potential PET-MAD-S choosing the steps, 3 runs (80 atoms): 7,234 to 11,520 s each on 32 vCPUs (AMD EPYC, Intel Xeon).", "rev-vdW-DF2 relaxation in VASP, with the learned potential PET-MAD-S choosing the steps, 13 runs (16 to 46 atoms): 1,001 to 7,436 s each on 16 vCPUs (AMD EPYC).", "single points in VASP, in rev-vdW-DF2, optB88-vdW, BEEF-vdW, with spin, 8 runs (16 to 80 atoms): 1,405 to 8,139 s each on 32 vCPUs (AMD EPYC, Intel Xeon).", "single points in VASP, in r²SCAN+rVV10, with spin, 6 runs (16 to 80 atoms): 3,676 to 12,687 s each on 32 vCPUs (AMD EPYC).", "search over packings with the learned potential PET-MAD-S and D3, 2 runs (42 to 46 atoms): 165 to 195 s each on 16 vCPUs (AMD EPYC)."]}